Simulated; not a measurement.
{"formula": "Ra2OAtF", "space_group": "C2/m", "property": "effective masses", "method": {"name": "r²SCAN+rVV10 without spin–orbit coupling or phonons, as the bare bands' conductivity masses, averaged over each edge's carriers at 300 K", "program": "The DFT code and BoltzTraP2 26.3.1"}, "notes": ["A carrier's mass is the harmonic mean over directions.", "The distance to the next band is the least at one k-point, among the states within 0.1 eV of the edge.", "Spin–orbit coupling on its heavy atoms can change the masses markedly.", "Values are capped at 50 mₑ. A heavier mass is only rough, and the interpolation's noise can make it far too light.", "Coordinates of k are in the reciprocal axes of the conventional cell.", "The remaining notes are on the crystal's structure and ground state.", "Nearly all the compounds of At and Ra from which the hull is built are copies of like elements' compounds, so a missing competing phase is likelier than usual.", "Spin–orbit coupling, left out unless a result names it, is strong in At. In our r²SCAN tests it raised four astatides' formation energies by 0.2 eV per At atom, lowered KAtF₄'s by as much, and narrowed the astatides' gaps by up to 0.9 eV.", "The gap in r²SCAN+rVV10 is typically 20 to 30% too narrow, by our tests."], "caution": "Some of these results are doubtful; see the notes after them.", "structure": {"cell": {"a": 14.648, "b": 4.484, "c": 11.033, "beta": 119.41}, "sites": [["Ra", "4i", 0.0345, 0, 0.3002], ["Ra", "4i", 0.349, 0, 0.9406], ["O", "4i", 0.469, 0, 0.8265], ["At", "4i", 0.3294, 0, 0.3664], ["F", "4i", 0.1534, 0, 0.9311]], "relaxed_in": "r²SCAN+rVV10", "starting_structure": "a guess, made by putting other elements into another crystal's structure, with its cell estimated from like compounds, by learned potentials and a fit to DFT's volumes"}, "values": {"electron_mass_mₑ": 0.29, "electron_masses_by_direction_mₑ": {"at 5° from the normal to the bc plane": 0.27, "along b": 0.28, "at 5° from c": 0.33}, "electron_density_of_states_mass_mₑ": 0.29, "effective_density_of_conduction_states_at_300_K_per_cm3": 3.8e+18, "conduction_bottom_at": "Γ", "distance_to_the_next_conduction_band_eV": 1.45, "hole_mass_mₑ": 5.9, "hole_masses_by_direction_mₑ": {"along b": 2.0, "at 5° from [10−1]": "over 50", "at 13° from [101]": "over 50"}, "hole_density_of_states_mass_mₑ": 12, "effective_density_of_valence_states_at_300_K_per_cm3": 1.1e+21, "valence_top_at": "near k = (0.14, 0.51, −0.04)", "distance_to_the_next_valence_band_eV": 0.0}, "ground_state": {"method": "r²SCAN+rVV10", "program": "dft", "energy_above_hull_meV_per_atom": 0, "magnetic_order": "none"}, "notes_on_the_results": {"notes": ["Holes, whose edge lies at a point near k = (0.14, 0.51, −0.04): 2.01 mₑ along b, 120 at 5° from [10−1] and 240 at 13° from [101], with a harmonic mean of 5.88. Their density-of-states mass, with all bands and valleys, is 12.3 mₑ. At the edge's own wavevector, the next band lies 0.03 eV lower. Among the states within 0.1 eV of the edge, that vertical distance falls to zero."], "on_the_method": {"known_error": "We have no test on bands as narrow as its holes', whose masses depend strongly on the functional, and whose real carriers often hop as small polarons."}}, "run_times": {"this_property": ["r²SCAN+rVV10 single point with band energies, 6 runs (10 atoms, 30 k-points): from 15 s (bands at 65 k-points) to 68 s (bands at 320 k-points) on 16 vCPUs, summing to 3.6 min.", "r²SCAN+rVV10 single point with band energies (10 atoms, 30 k-points, bands at 1 k-point): 50 s on 4 vCPUs (Intel Xeon).", "BoltzTraP2, band interpolation and Boltzmann transport (10 atoms, 6 bands, 470 irreducible k-points): 22 s on 4 vCPUs (AMD EPYC).", "Together these used 63 vCPU-minutes."]}}